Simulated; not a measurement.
{"formula": "RhPdP", "space_group": "Pnma", "property": "electric field gradients and quadrupole couplings", "method": {"name": "r²SCAN", "program": "dft", "known_error": "In our tests on 74 crystals, 83 quadrupole couplings of various elements lay typically 10% from the measured ones, and within 25% four times in five, though small ones can be far off."}, "notes": ["The gradients are for atoms at rest. Vzz is the tensor's principal value of largest size."], "caution": "Some of these results are doubtful; see the notes after them.", "values": {"sites": {"Rh": {"Vzz_1e21_V_per_m2": -0.94, "asymmetry": 0.85}, "Pd": {"Vzz_1e21_V_per_m2": null}, "P": {"Vzz_1e21_V_per_m2": -3.13, "asymmetry": 0.26, "Vzz_axis": "towards a neighbouring Rh"}}}, "structure": {"cell": {"a": 6.507, "b": 3.712, "c": 6.85}, "sites": [["Rh", "4c", 0.1383, 0.25, 0.0793], ["Pd", "4c", 0.0398, 0.25, 0.6529], ["P", "4c", 0.2745, 0.25, 0.3836]], "relaxed_in": "r²SCAN", "starting_structure": "a guess, made by putting other elements into another crystal's structure, and relaxing or resizing it with learned potentials"}, "ground_state": {"method": "r²SCAN", "program": "dft", "energy_above_hull_meV_per_atom": 0, "magnetic_order": "none"}, "notes_on_the_results": {"notes": ["In 10²¹ V/m², Vzz comes out as −3.0 (asymmetry 0.18) at Pd. That isn't given as a value, since it's what is left of large parts that cancel, on which our codes have disagreed.", "By Löwdin's projections, P's p orbital along the axis of Vzz holds 1.17 electrons, and the two across it 1.16 each on average. These counts move charge from anions to cations, so they compare only between sites with like neighbours, and to about 0.03 electron. In our tests an imbalance of under 0.2 electron followed the gradient poorly.", "At Rh, a coarser mesh of k-points may change the gradient by up to a quarter, or by 0.04 × 10²¹ V/m² where it is small.", "Where the asymmetry is near 1, Vzz's sign and axis say little.", "The remaining notes are on the crystal's structure and ground state.", "Learned potentials relaxed some other structures of this formula and put them higher, and DFT didn't calculate them, so one may still be lower."]}, "run_times": {"this_property": ["r²SCAN single point with electric field gradients (12 atoms, 1,120 k-points): 16 s on 16 vCPUs (Intel Xeon).", "r²SCAN single point with electric field gradients (12 atoms, 528 k-points): 28 s on 4 vCPUs (AMD EPYC).", "r²SCAN single point (12 atoms, 528 k-points): 45 s on 4 vCPUs (AMD EPYC).", "Together these used 9.1 vCPU-minutes."]}}